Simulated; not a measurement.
{"formula": "CsAgCmSe3", "space_group": "Cmcm", "property": "Bader charges", "method": {"name": "r²SCAN+rVV10, with Bader's analysis of the density", "program": "our DFT code", "known_error": "In our tests on over 100 crystals, our DFT code's and VASP's mean charges of an element differed by 0.01 e in the median, and by about 0.3 e at most, in perchlorates, where our DFT code's match a calculation with all the electrons."}, "notes": ["Sites are numbered by element in the order of the structure's list, and are given only where an element's atoms differ by 0.05 e or more.", "A Bader charge is not an oxidation state: in a salt it's usually smaller, and in an alloy it also counts how the atoms share the space.", "Our own script averages the atoms' charges, and gives any maximum of the density on a bond between two like atoms of a non-metal or metalloid to those atoms.", "Electrons between the atoms, as in an electride, count as an atom's unless the density has a maximum there.", "The values leave out spin–orbit coupling.", "The remaining notes are on the crystal's structure and ground state.", "Nearly all the compounds of Cm from which the hull is built are copies of like elements' compounds, so a missing competing phase is likelier than usual."], "caution": "The crystal's structure or ground state is in some doubt; see the notes after the results.", "structure": {"cell": {"a": 4.232, "b": 15.514, "c": 11.038}, "sites": [["Cs", "4c", 0, 0.2577, 0.25], ["Ag", "4c", 0, 0.547, 0.25], ["Cm", "4a", 0, 0, 0], ["Se", "4c", 0, 0.9452, 0.25], ["Se", "8f", 0, 0.3758, 0.5427]], "relaxed_in": "r²SCAN+rVV10", "starting_structure": "a guess, made by putting other elements into another crystal's structure, with its cell estimated from like compounds, by learned potentials and a fit to DFT's volumes"}, "values": {"mean_charges_e": {"Cs": 0.8, "Ag": 0.22, "Cm": 1.74, "Se": -0.92}, "charges_of_unlike_sites_e": {"Se1": -0.86, "Se2": -0.94}, "mean_basin_volumes_Å3": {"Cs": 36.8, "Ag": 20.7, "Cm": 19.9, "Se": 34.6}}, "ground_state": {"method": "r²SCAN+rVV10", "program": "our DFT code", "energy_above_hull_meV_per_atom": 58, "magnetic_order": "ferromagnetic", "kind_of_order_is_decided_in_this_method": false}, "notes_on_the_results": {"notes": ["The remaining notes are on the crystal's structure and ground state.", "The magnetic order is undecided, since the lowest states are too close to rank with confidence.", "r²SCAN+rVV10 can choose the wrong magnetic order in a metal."]}, "run_times": {"this_property": ["Our DFT code, r²SCAN+rVV10 single point with Bader charges (12 atoms, 288 k-points, spin-polarised): 2.1 min on 16 vCPUs (Intel Xeon)."]}}